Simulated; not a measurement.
{"material": "Cmcm TiSi₂(001) on Fm-3m CaSe(100)", "family": "metals on semiconductors and insulators", "design": {"substrate": "CaSe", "film": "TiSi2 Cmcm", "fit": 1}, "method": "One abrupt interface between two stoichiometric slabs in vacuum, at 0 K, with the film strained to the substrate. Indices are on the axes of each space group's standard setting. Each crystal was relaxed beforehand in r²SCAN+rVV10 in VASP. The learned potential PET-MAD ranked its faces and endings, and with D3 chose the arrangement, and but for magnetic metals and some other magnets set the film's thinning and inner displacements and each slab's far face, which DFT holds as they are. r²SCAN+rVV10 in our DFT code (PAW, 480 eV, dipole correction) relaxed up to 6 Å on each side of the interface, and the same atoms of each slab alone, for up to three pairs of endings. The values are those of the pair with the highest work of separation less the cost of its two cuts, which is the potential's less what the bare slabs gain in DFT. Band edges are those of the unstrained bulk crystals in HSE06, plus any spin–orbit shift from r²SCAN in VASP, lined up by the atoms' potentials in each slab's middle, and followed to the interface along any field there.", "check_against_measurements": {"summary": "The barriers were compared with published measurements on 249 pairs, whatever face was measured and with a pair's two barriers related by its measured gap, and were 0.45 eV off for electrons and 0.53 for holes (root mean square), with the largest misses on wide gaps. Their differences between two substrates under one metal beat predicting none, though for electrons only narrowly without the gaps of over 5 eV, but those between two metals on one substrate didn't: they were 0.44 eV off against 0.38, though 70% of those measured at 0.2 eV or more had the right sign. The works were compared with those of 62 pairs, mostly from liquid drops on ceramics or glass and then raised by 28% (the median by which the solid metals' calculated surface energies exceed their liquids' measured surface tensions), and were 0.76 J/m² too high on average, most of all on nitrides, SiC and diamond, and their differences were worse than predicting none (1.04 against 0.54 J/m²). The dipole is unchecked. Where two metals' barriers were calculated to differ by 0.65 eV or more, the measured difference was typically a third of that, so a ranking of metals is the calculation's, and may not hold in real contacts. The 25 electron barriers that were calculated at 0.6 eV or less, with 1.5 eV or more for holes, were 0.5 eV too low on average. About a fifth of the library was added after this comparison: most of its magnets, ordered alloys and semimetals, every crystal of over 24 atoms, and those with Pr, Nd or a noble gas. Eleven electron barriers with those metals, seven of them Cr's, were then 0.77 eV off, or 0.43 without Cr on BN, which was 2.2 eV too low. Three more were stopped unfinished.", "properties": {"electron barrier": {"bar": "missed, with an error in a change of substrate of 0.63 eV, against a bar of 0.40 and 1.31 for predicting no change", "least_change_taken_as_resolved": "0.65 eV"}, "hole barrier": {"bar": "missed, with an error in a change of substrate of 0.80 eV, against a bar of 0.40 and 1.71 for predicting no change", "least_change_taken_as_resolved": "0.8 eV"}}, "failed": {"a barrier's change between two metals on one substrate": "an error of 0.44 eV, against a bar of 0.40 and 0.38 for predicting no change", "work of separation": "an error in a change of 1.04 J/m², against a bar of 0.45 and 0.54 for predicting no change"}}, "known_limit": "Against measurements of liquid metals on crystals with a gap, this method's works of separation did worse than predicting no change. They are those of ideal, clean faces, and can be many times the measured ones, above all on diamond, SiC and nitrides. Our DFT code often warns that a k-mesh, which is shifted off Γ, lacks the crystal's symmetry. For 107 bulk crystals with that warning, the HSE06 gaps were within 0.1 eV of VASP's. Its effect on the slabs is untested.", "warnings": ["Nothing tests how far the two crystals would react in time, or whether this interface could be grown. Other faces, endings or oxygen contents can give very different values."], "substrate": {"formula": "CaSe", "space_group": "Fm-3m", "lattice_lengths_A": [5.92, 5.92, 5.92], "face": "(100)", "cells_in_the_ending": 1, "outer_planes_before_relaxing": "CaSe, CaSe at 3.0 Å", "on_the_relaxed_bare_face": "each element's outermost atom lies at a depth of 0.0 Å for Se and 0.1 Å for Ca", "hse06_gap_eV": 2.85, "r2scan_rvv10_gap_without_spin_orbit_coupling_eV": 2.46, "spin_orbit_coupling_included": true, "bare_ionisation_energy_eV": 5.03, "bare_electron_affinity_eV": 2.19}, "film": {"formula": "TiSi2", "space_group": "Cmcm", "lattice_lengths_A": [3.522, 13.501, 3.563], "face": "(001)", "cells_in_the_ending": 1, "outer_planes_before_relaxing": "TiSi₂, TiSi₂ at 1.8 Å", "on_the_relaxed_bare_face": "each element's outermost atom lies at a depth of 0.0 Å for Si and 0.2 Å for Ti", "note": "The lattice lengths are the unstrained crystal's, and the bare levels the strained film's.", "bare_work_function_eV": 4.53}, "fit": "6 cells of TiSi₂(001) on 8 of CaSe(100), with [3-10] along [011], in 140.2 Å² and 238 atoms; the film is strained by +0.7% and −2.4% in the plane and +0.6% along its normal", "values": {"electron_barrier_eV": 1.32, "hole_barrier_eV": 1.53, "work_of_separation_J_per_m2": 0.59, "shortest_distance_across_A": 2.85, "interface_dipole_eV": 1.03}, "standard_errors": {}, "definitions": {"electron_barrier_eV": "The substrate's conduction edge less the Fermi level.", "hole_barrier_eV": "The Fermi level less the substrate's valence edge.", "work_of_separation_J_per_m2": "The energy to part the interface into two relaxed slabs, with the film still strained.", "shortest_distance_across_A": "The shortest distance between an atom of the substrate and one of the film.", "interface_dipole_eV": "How far joining raises the film's levels against the substrate's, from where a common vacuum level puts them."}, "search": ["the learned potential PET-MAD, with D3's dispersion, relaxed 32 placings, and has a work of separation of 0.73 J/m² for this one", "CaSe ends, before relaxing and in one cell of its face, in CaSe, CaSe at 3.0 Å", "TiSi₂ ends, before relaxing and in one cell of its face, in TiSi₂, TiSi₂ at 1.8 Å"], "other_endings": [], "bonding": "shortest distance across 2.85 Å (Ti–Se, the film's atom first); contacts within 1.17 times their covalent radii and 0.7 Å of both atoms' shortest: Ti–Se 1.4 per nm² at 2.85–2.93 Å, Si–Ca 2.9 per nm² at 3.03–3.15 Å, Ti–Ca 2.9 per nm² at 3.36–3.43 Å", "structure": {"cell_A": [[-8.373, 0.0, 0.0], [-4.186, -16.745, 0.0], [0.0, 0.0, 44.8]], "symbols": "Ca Se Ca Se Ca Se Ca Se Ca Se Ca Se Ca Se Ca Se Ca Se Ca Se Ca Se Ca Se Ca Se Ca Se Ca Se Ca Se Ca Se Ca Se Ca Se Ca Se Ca Se Ca Se Ca Se Ca Se Ca Se Ca Se Ca Se Ca Se Ca Se Ca Se Ca Se Ca Se Ca Se Ca Se Ca Se Ca Se Ca Se Ca Se Ca Se Ca Se Ca Se Ca Se Ca Se Ca Se Ca Se Ca Se Ca Se Ca Se Ca Se Ca Se Ca Se Ca Se Ca Se Ca Se Ca Se Ca Se Ti Si Si Ti Si Si Ti Si Si Ti Si Si Ti Si Si Ti Si Si Ti Si Si Ti Si Si Ti Si Si Ti Si Si Ti Si Si Ti Si Si Ti Si Si Ti Si Si Ti Si Si Ti Si Si Ti Si Si Ti Si Si Ti Si Si Ti Si Si Ti Si Si Ti Si Si Ti Si Si Ti Si Si Ti Si Si Ti Si Si Ti Si Si Ti Si Si Ti Si Si Ti Si Si Ti Si Si Ti Si Si Ti Si Si Ti Si Si Ti Si Si Ti Si Si Ti Si Si Ti Si Si Ti Si Si Ti Si Si Ti Si Si Ti Si Si", "substrate_atoms": 112, "positions_from_the_learned_potential_A": [[-8.37, -12.56, 6.8], [-6.28, -10.47, 6.69], [-6.28, -10.47, 9.65], [-8.37, -12.56, 9.69], [-8.37, -12.56, 12.63], [-6.28, -10.47, 12.63], [-6.28, -10.47, 15.59], [-8.37, -12.56, 15.59], [-8.37, -12.56, 18.55], [-6.28, -10.47, 18.55], [-6.33, -10.47, 21.51], [-8.41, -12.57, 21.49], [-8.46, -12.61, 24.41], [-6.47, -10.48, 24.51], [-8.37, -8.37, 6.8], [-6.28, -6.28, 6.69], [-6.28, -6.28, 9.65], [-8.37, -8.37, 9.69], [-8.37, -8.37, 12.63], [-6.28, -6.28, 12.63], [-6.28, -6.28, 15.59], [-8.37, -8.37, 15.59], [-8.37, -8.37, 18.55], [-6.28, -6.28, 18.55], [-6.3, -6.27, 21.49], [-8.41, -8.37, 21.5], [-8.35, -8.38, 24.41], [-6.3, -6.28, 24.37], [-8.37, -4.19, 6.8], [-6.28, -2.09, 6.69], [-6.28, -2.09, 9.65], [-8.37, -4.19, 9.69], [-8.37, -4.19, 12.63], [-6.28, -2.09, 12.63], [-6.28, -2.09, 15.59], [-8.37, -4.19, 15.59], [-8.37, -4.19, 18.55], [-6.28, -2.09, 18.55], [-6.24, -2.1, 21.52], [-8.36, -4.18, 21.57], [-8.28, -4.14, 24.66], [-6.07, -2.08, 24.52], [-4.19, -12.56, 6.8], [-10.47, -10.47, 6.69], [-10.47, -10.47, 9.65], [-4.19, -12.56, 9.69], [-4.19, -12.56, 12.63], [-10.47, -10.47, 12.63], [-10.47, -10.47, 15.59], [-4.19, -12.56, 15.59], [-4.19, -12.56, 18.55], [-10.47, -10.47, 18.55], [-10.5, -10.46, 21.47], [-4.2, -12.55, 21.5], [-4.16, -12.52, 24.43], [-10.56, -10.48, 24.39], [-4.19, -8.37, 6.8], [-2.09, -6.28, 6.69], [-2.09, -6.28, 9.65], [-4.19, -8.37, 9.69], [-4.19, -8.37, 12.63], [-2.09, -6.28, 12.63], [-2.09, -6.28, 15.59], [-4.19, -8.37, 15.59], [-4.19, -8.37, 18.55], [-2.09, -6.28, 18.55], [-2.08, -6.27, 21.54], [-4.21, -8.37, 21.52], [-4.28, -8.39, 24.46], [-2.1, -6.3, 24.73], [-4.19, -4.19, 6.8], [-2.09, -2.09, 6.69], [-2.09, -2.09, 9.65], [-4.19, -4.19, 9.69], [-4.19, -4.19, 12.63], [-2.09, -2.09, 12.63], [-2.09, -2.09, 15.59], [-4.19, -4.19, 15.59], [-4.19, -4.19, 18.55], [-2.09, -2.09, 18.55], [-2.07, -2.1, 21.47], [-4.16, -4.2, 21.48], [-4.19, -4.19, 24.38], [-2.03, -2.11, 24.37], [-4.19, -0.0, 6.8], [-6.28, -14.65, 6.69], [-6.28, -14.65, 9.65], [-4.19, -0.0, 9.69], [-4.19, -0.0, 12.63], [-6.28, -14.65, 12.63], [-6.28, -14.65, 15.59], [-4.19, -0.0, 15.59], [-4.19, -0.0, 18.55], [-6.28, -14.65, 18.55], [-6.27, -14.63, 21.5], [-8.35, -16.73, 21.52], [-8.24, -16.71, 24.49], [-6.22, -14.5, 24.43], [-8.37, -0.0, 6.8], [-10.47, -14.65, 6.69], [-10.47, -14.65, 9.65], [-0.0, -0.0, 9.69], [0.0, 0.0, 12.63], [-10.47, -14.65, 12.63], [-10.47, -14.65, 15.59], [0.0, 0.0, 15.59], [0.0, 0.0, 18.55], [-10.47, -14.65, 18.55], [-10.47, -14.68, 21.52], [-8.35, -0.01, 21.49], [-0.09, -0.05, 24.39], [-10.52, -14.79, 24.56], [-7.45, -10.58, 37.92], [-3.79, -7.6, 38.11], [-4.81, -10.75, 37.97], [-3.3, -9.5, 36.21], [-6.87, -12.34, 36.2], [-5.9, -9.36, 36.24], [-7.44, -10.57, 34.41], [-3.9, -7.76, 34.43], [-4.84, -10.74, 34.42], [-3.31, -9.52, 32.66], [-6.86, -12.33, 32.66], [-5.91, -9.36, 32.66], [-7.44, -10.56, 30.91], [-3.9, -7.78, 30.91], [-4.84, -10.73, 30.9], [-3.28, -9.53, 29.1], [-6.84, -12.28, 29.1], [-5.91, -9.36, 29.05], [-7.38, -10.54, 27.26], [-3.99, -7.69, 27.33], [-4.75, -10.82, 27.38], [-9.54, -7.79, 37.92], [-5.88, -4.81, 38.11], [-6.91, -7.96, 37.97], [-5.39, -6.71, 36.21], [-8.96, -9.55, 36.2], [-8.0, -6.57, 36.24], [-9.53, -7.78, 34.41], [-6.0, -4.97, 34.43], [-6.93, -7.95, 34.42], [-5.4, -6.73, 32.66], [-8.96, -9.54, 32.66], [-8.01, -6.56, 32.66], [-9.53, -7.78, 30.9], [-5.97, -4.93, 30.88], [-6.93, -7.96, 30.9], [-5.41, -6.69, 29.17], [-8.92, -9.53, 29.08], [-7.99, -6.57, 29.11], [-9.59, -7.67, 27.4], [-5.75, -4.91, 27.19], [-6.89, -7.88, 27.36], [-5.36, -13.37, 37.92], [-10.07, -10.4, 38.11], [-11.09, -13.54, 37.97], [-9.58, -12.29, 36.21], [-4.77, -15.13, 36.2], [-3.81, -12.15, 36.24], [-5.34, -13.36, 34.41], [-10.18, -10.55, 34.43], [-11.12, -13.53, 34.42], [-9.59, -12.31, 32.66], [-4.77, -15.12, 32.66], [-3.82, -12.15, 32.66], [-5.35, -13.37, 30.91], [-10.15, -10.53, 30.87], [-11.11, -13.53, 30.89], [-9.59, -12.25, 29.07], [-4.79, -15.17, 29.12], [-3.83, -12.16, 29.13], [-5.38, -13.43, 27.41], [-9.98, -10.25, 27.06], [-11.18, -13.46, 27.38], [-5.36, -2.21, 37.92], [-5.88, -15.98, 38.11], [-2.72, -2.38, 37.97], [-1.2, -1.12, 36.21], [-4.77, -3.97, 36.2], [-3.81, -0.98, 36.24], [-5.34, -2.2, 34.41], [-6.0, -16.13, 34.43], [-2.74, -2.37, 34.42], [-1.21, -1.14, 32.66], [-4.77, -3.96, 32.66], [-3.82, -0.98, 32.66], [-5.36, -2.2, 30.91], [-6.0, -16.13, 30.9], [-2.76, -2.38, 30.92], [-1.24, -1.16, 29.19], [-4.73, -3.92, 29.09], [-3.84, -1.05, 29.08], [-5.41, -2.2, 27.24], [-5.85, -16.15, 27.23], [-2.71, -2.38, 27.28], [-11.64, -16.16, 37.92], [-7.97, -13.19, 38.11], [-9.0, -16.33, 37.97], [-7.48, -15.08, 36.21], [-6.87, -1.18, 36.2], [-10.09, -14.94, 36.24], [-11.62, -16.15, 34.41], [-8.09, -13.34, 34.43], [-9.02, -16.32, 34.42], [-7.49, -15.1, 32.66], [-6.86, -1.17, 32.66], [-10.1, -14.94, 32.66], [-11.62, -16.15, 30.9], [-8.07, -13.31, 30.87], [-9.02, -16.32, 30.88], [-7.48, -15.09, 29.11], [-6.88, -1.18, 29.07], [-10.07, -14.9, 29.06], [-11.62, -16.1, 27.43], [-8.0, -13.2, 27.28], [-8.97, -16.37, 27.42], [-3.27, -5.0, 37.92], [-7.97, -2.02, 38.11], [-9.0, -5.17, 37.97], [-7.48, -3.92, 36.21], [-2.68, -6.76, 36.2], [-1.72, -3.77, 36.24], [-3.25, -4.99, 34.41], [-8.09, -2.18, 34.43], [-9.02, -5.16, 34.42], [-7.49, -3.93, 32.66], [-2.68, -6.75, 32.66], [-1.73, -3.77, 32.66], [-3.25, -4.99, 30.91], [-8.07, -2.17, 30.89], [-9.02, -5.15, 30.89], [-7.44, -3.89, 29.09], [-2.72, -6.79, 29.14], [-1.73, -3.76, 29.1], [-3.17, -5.08, 27.41], [-8.17, -1.91, 27.22], [-8.96, -5.12, 27.47]], "relaxed_positions_A": [[-8.37, -12.56, 6.8], [-6.28, -10.47, 6.69], [-6.28, -10.47, 9.65], [-8.37, -12.56, 9.69], [-8.37, -12.56, 12.63], [-6.28, -10.47, 12.63], [-6.28, -10.47, 15.59], [-8.37, -12.56, 15.59], [-8.37, -12.56, 18.55], [-6.28, -10.47, 18.55], [-6.32, -10.48, 21.52], [-8.4, -12.57, 21.5], [-8.47, -12.62, 24.43], [-6.47, -10.49, 24.56], [-8.37, -8.37, 6.8], [-6.28, -6.28, 6.69], [-6.28, -6.28, 9.65], [-8.37, -8.37, 9.69], [-8.37, -8.37, 12.63], [-6.28, -6.28, 12.63], [-6.28, -6.28, 15.59], [-8.37, -8.37, 15.59], [-8.37, -8.37, 18.55], [-6.28, -6.28, 18.55], [-6.3, -6.27, 21.49], [-8.4, -8.38, 21.49], [-8.37, -8.38, 24.39], [-6.3, -6.28, 24.38], [-8.37, -4.19, 6.8], [-6.28, -2.09, 6.69], [-6.28, -2.09, 9.65], [-8.37, -4.19, 9.69], [-8.37, -4.19, 12.63], [-6.28, -2.09, 12.63], [-6.28, -2.09, 15.59], [-8.37, -4.19, 15.59], [-8.37, -4.19, 18.55], [-6.28, -2.09, 18.55], [-6.26, -2.11, 21.52], [-8.36, -4.18, 21.55], [-8.33, -4.17, 24.61], [-6.1, -2.11, 24.54], [-4.19, -12.56, 6.8], [-10.47, -10.47, 6.69], [-10.47, -10.47, 9.65], [-4.19, -12.56, 9.69], [-4.19, -12.56, 12.63], [-10.47, -10.47, 12.63], [-10.47, -10.47, 15.59], [-4.19, -12.56, 15.59], [-4.19, -12.56, 18.55], [-10.47, -10.47, 18.55], [-10.5, -10.47, 21.47], [-4.21, -12.56, 21.5], [-4.16, -12.54, 24.43], [-10.56, -10.48, 24.37], [-4.19, -8.37, 6.8], [-2.09, -6.28, 6.69], [-2.09, -6.28, 9.65], [-4.19, -8.37, 9.69], [-4.19, -8.37, 12.63], [-2.09, -6.28, 12.63], [-2.09, -6.28, 15.59], [-4.19, -8.37, 15.59], [-4.19, -8.37, 18.55], [-2.09, -6.28, 18.55], [-2.09, -6.28, 21.53], [-4.21, -8.38, 21.52], [-4.26, -8.38, 24.48], [-2.1, -6.3, 24.6], [-4.19, -4.19, 6.8], [-2.09, -2.09, 6.69], [-2.09, -2.09, 9.65], [-4.19, -4.19, 9.69], [-4.19, -4.19, 12.63], [-2.09, -2.09, 12.63], [-2.09, -2.09, 15.59], [-4.19, -4.19, 15.59], [-4.19, -4.19, 18.55], [-2.09, -2.09, 18.55], [-2.08, -2.11, 21.47], [-4.17, -4.2, 21.48], [-4.18, -4.2, 24.37], [-2.05, -2.1, 24.35], [-4.19, -0.0, 6.8], [-6.28, -14.65, 6.69], [-6.28, -14.65, 9.65], [-4.19, -0.0, 9.69], [-4.19, 0.0, 12.63], [-6.28, -14.65, 12.63], [-6.28, -14.65, 15.59], [-4.19, 0.0, 15.59], [-4.19, 0.0, 18.55], [-6.28, -14.65, 18.55], [-6.28, -14.64, 21.5], [-8.36, -16.74, 21.5], [-8.29, -16.73, 24.45], [-6.25, -14.55, 24.45], [-8.37, -0.0, 6.8], [-10.47, -14.65, 6.69], [-10.47, -14.65, 9.65], [-0.0, -0.0, 9.69], [0.0, 0.0, 12.63], [-10.47, -14.65, 12.63], [-10.47, -14.65, 15.59], [0.0, 0.0, 15.59], [0.0, 0.0, 18.55], [-10.47, -14.65, 18.55], [-10.48, -14.68, 21.51], [-8.36, -0.02, 21.48], [-0.07, -0.06, 24.38], [-10.53, -14.79, 24.5], [-7.43, -10.56, 38.06], [-3.77, -7.58, 38.25], [-4.79, -10.72, 38.1], [-3.28, -9.47, 36.35], [-6.85, -12.32, 36.34], [-5.88, -9.33, 36.38], [-7.42, -10.54, 34.54], [-3.88, -7.74, 34.56], [-4.82, -10.72, 34.56], [-3.29, -9.49, 32.8], [-6.84, -12.31, 32.8], [-5.89, -9.33, 32.8], [-7.42, -10.55, 31.02], [-3.89, -7.74, 31.02], [-4.82, -10.7, 31.0], [-3.25, -9.5, 29.2], [-6.83, -12.27, 29.2], [-5.87, -9.33, 29.11], [-7.37, -10.54, 27.34], [-3.9, -7.68, 27.4], [-4.73, -10.82, 27.47], [-9.53, -7.76, 38.06], [-5.86, -4.79, 38.25], [-6.89, -7.93, 38.1], [-5.37, -6.68, 36.35], [-8.94, -9.52, 36.34], [-7.98, -6.54, 36.38], [-9.51, -7.75, 34.54], [-5.98, -4.95, 34.56], [-6.91, -7.92, 34.56], [-5.38, -6.7, 32.8], [-8.94, -9.51, 32.8], [-7.99, -6.54, 32.8], [-9.52, -7.77, 31.01], [-5.95, -4.91, 30.99], [-6.91, -7.94, 30.99], [-5.39, -6.66, 29.24], [-8.89, -9.52, 29.19], [-7.97, -6.55, 29.2], [-9.57, -7.72, 27.52], [-5.79, -4.88, 27.31], [-6.91, -7.89, 27.42], [-5.34, -13.35, 38.06], [-10.05, -10.37, 38.25], [-11.07, -13.51, 38.1], [-9.56, -12.26, 36.35], [-4.76, -15.11, 36.34], [-3.79, -12.12, 36.38], [-5.32, -13.34, 34.54], [-10.16, -10.53, 34.56], [-11.1, -13.51, 34.56], [-9.57, -12.28, 32.8], [-4.75, -15.1, 32.8], [-3.8, -12.12, 32.8], [-5.33, -13.34, 31.02], [-10.13, -10.5, 31.0], [-11.09, -13.52, 31.0], [-9.55, -12.22, 29.17], [-4.75, -15.12, 29.25], [-3.8, -12.14, 29.24], [-5.34, -13.4, 27.53], [-10.0, -10.33, 27.25], [-11.16, -13.44, 27.47], [-5.34, -2.18, 38.06], [-5.86, -15.95, 38.25], [-2.7, -2.35, 38.1], [-1.19, -1.1, 36.35], [-4.76, -3.94, 36.34], [-3.79, -0.96, 36.38], [-5.32, -2.17, 34.54], [-5.98, -16.11, 34.56], [-2.73, -2.34, 34.56], [-1.19, -1.12, 32.8], [-4.75, -3.93, 32.8], [-3.8, -0.96, 32.8], [-5.34, -2.18, 31.02], [-5.98, -16.1, 31.01], [-2.74, -2.35, 31.01], [-1.22, -1.11, 29.24], [-4.73, -3.9, 29.19], [-3.82, -1.01, 29.14], [-5.41, -2.2, 27.3], [-5.81, -16.02, 27.35], [-2.72, -2.43, 27.39], [-11.62, -16.14, 38.06], [-7.95, -13.16, 38.25], [-8.98, -16.31, 38.1], [-7.47, -15.06, 36.35], [-6.85, -1.15, 36.34], [-10.07, -14.91, 36.38], [-11.6, -16.13, 34.54], [-8.07, -13.32, 34.56], [-9.0, -16.3, 34.56], [-7.47, -15.07, 32.8], [-6.84, -1.14, 32.8], [-10.08, -14.91, 32.8], [-11.6, -16.14, 31.0], [-8.06, -13.29, 30.99], [-9.0, -16.3, 30.97], [-7.45, -15.06, 29.18], [-6.86, -1.17, 29.17], [-10.05, -14.88, 29.13], [-11.62, -16.08, 27.51], [-7.95, -13.19, 27.37], [-8.98, -16.36, 27.47], [-3.25, -4.97, 38.06], [-7.95, -2.0, 38.25], [-8.98, -5.14, 38.1], [-7.47, -3.89, 36.35], [-2.66, -6.73, 36.34], [-1.7, -3.75, 36.38], [-3.23, -4.96, 34.54], [-8.07, -2.16, 34.56], [-9.0, -5.13, 34.56], [-7.47, -3.91, 32.8], [-2.66, -6.72, 32.8], [-1.71, -3.75, 32.8], [-3.24, -4.97, 31.02], [-8.05, -2.14, 31.0], [-9.0, -5.13, 31.0], [-7.43, -3.86, 29.17], [-2.71, -6.78, 29.23], [-1.7, -3.75, 29.2], [-3.2, -5.05, 27.52], [-8.1, -1.95, 27.33], [-8.98, -5.14, 27.54]], "largest_force_eV_per_A": 0.086}, "run_times": ["structure search with the learned potential PET-MAD and D3 (238 atoms): 333 s on 16 vCPUs (AMD EPYC).", "r²SCAN+rVV10 potentials and edges of a bulk crystal in our DFT code (2 atoms): 9 s on 16 vCPUs (AMD EPYC).", "HSE06 band edges of a bulk crystal in our DFT code (2 atoms): 5 s on 16 vCPUs (AMD EPYC).", "r²SCAN+rVV10 relaxation of a slab in our DFT code, 3 runs (112 to 238 atoms): 131 to 2,076 s each on 16 vCPUs (AMD EPYC, Intel Xeon).", "r²SCAN+rVV10 single point of a slab in our DFT code (238 atoms): 221 s on 60 vCPUs (AMD EPYC).", "r²SCAN+rVV10 single point of a slab in our DFT code, 2 runs (112 to 126 atoms): 106 to 230 s each on 16 vCPUs (AMD EPYC, Intel Xeon)."]}